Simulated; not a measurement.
{"reaction": "MoCp2 + Si(OOH)(OSiH3)3 → MoH(OOSi(OSiH3)3)Cp2", "site": "Si(OOH)(OSiH3)3 stands for a hydroperoxide. The surface is silica.", "fragment": "MoCp2 is a fragment of the precursor MoH2Cp2, and the cost of making it is left out.", "what": "Oxidative addition. It breaks H–O, and makes Mo–H and Mo–O.", "abbreviations": {"Cp": "cyclopentadienyl, C5H5"}, "about": "In area-selective deposition, unwanted growth often starts at a few sites or flaws of the surface that should stay bare. This is one first reaction at such a site, of a precursor, a fragment of one, an inhibitor, a co-reactant or a by-product. The second reactant is a small molecule that stands for one site of a surface, and its other groups only cap the bonds that would go on into the solid. It's free in the gas, so it lacks the solid's stiffness, crowding and neighbouring sites, and a cap that bends round and binds can set a value or a trend. Each molecule is taken as a monomer, though some dimerise, as many of Al's do. The entropies and rates are those of two free molecules, so they don't give a chance of sticking to a surface. The reaction was listed by rule, so the same pair may react faster in another way, and its molecules may never have been made. A complex may be held by a cap, and needn't be the lowest. Formulas show which atoms were joined at the start, and no multiple bonds.", "method": {"program": "PySCF 2.15.1, in Gaussian basis sets with density fitting. Elements beyond Kr have scalar-relativistic core potentials, and lighter ones no relativity.", "search": "The learned potential OrbMol-v2 searched each molecule's shapes, conformers and spins. It sought the path from random guesses with the bonds half made, and by drawing the free molecules together, and followed each saddle down on both sides. Isomers of one complex are taken to interconvert freely.", "structures": "The lowest few forms of each molecule and the lowest path's saddles were relaxed in ωB97X-D3(BJ), in def2-TZVP with def2-SVP on C and H. So were that path's intermediates, and the reactants' complex and the deepest one where the potential binds them by over 34 kJ/mol, in one whole spin. That functional also gave the harmonic vibrations (by finite differences), the dipoles, the Mayer bond orders and the Hirshfeld charges, whose free atoms are spherical, spin-restricted Hartree–Fock ones.", "energies": "Single points on those structures in def2-TZVPD, with no counterpoise correction. ωB97M-V is the main method, and each molecule has the spin that is lowest in it. Open shells are unrestricted, and so is a singlet saddle, pair's complex or molecule with a partly filled d shell, where ωB97X-D3(BJ) finds that lower. Those states were tested for stability only in that functional, from which the others start. The d⁰ molecules of Cr, Ru and Os were tested too, unless a doubt says otherwise, but are taken as open shells only where all four functionals prefer that by 8 kJ/mol or more, since exact exchange favours it. Other singlet molecules are restricted and untested. r²SCAN has no exact exchange, and usually puts barriers too low. Spin–orbit coupling is left out, but for the levels of free O, OH and halogen atoms, which are from separate first-order PBE0 runs in our DFT code.", "thermal_terms": "Ideal gases at 1 bar, of rigid rotors with unscaled harmonic vibrations, each in one conformer. The entropy of modes under about 100 cm⁻¹ is damped by Grimme's formula. All the methods share these terms.", "rates": "Transition-state theory from the free reactants over each saddle, with Eckart's tunnelling. That is in series with their meeting, as hard spheres 5 Å across, and with the products' parting, by detailed balance with such a meeting (or for a single product, with its falling apart at kT/h). They're forward rates, in the limit of high pressure, with any complex in a steady state. An error of 10 kJ/mol changes one eightfold at 300 °C. The shared entropies' error can be tenfold too, and isn't in the spread."}, "known_errors": ["Against measurements on small molecules, ωB97M-V missed three of our five marks. Its reaction enthalpies are off by 7 kJ/mol on average (8%) in 27 cases with no transition metal, which passed, and by 20 (24%) in 14 with one, which missed. Its 16 rates of abstraction are off threefold on average, which passed. Its 12 other rates are off twentyfold, and their changes between like cases by 106%, which missed. The worst are its only two of transition metals: Ti(NMe2)4 with NH3 is ten million times too slow, for no known reason, and Fe(CO)4 with H2, which changes spin, 20,000 times too fast. Its 20 activation energies are off by 7 kJ/mol (42%), which missed. In that order CCSD(T), which lacks that Ti case, is off by 6%, 16%, elevenfold, eightfold and 21%. Four more cases have no calculated rate. Nearly all the rates are of silanes and germanes, and none is of Mo, W, Ru, Rh or Ir, nor of an exchange between centres, a silylation, an addition to an oxo or a transfer of O.", "In 47 random cases with a rate, most of them small, a separate search from other random starts gave one over ten times higher in 1 (2%), by 300,000 times, and over ten times lower in 2.", "DFT refines only the potential's lowest saddle for a stage, unless that fails. ", "No site's model was checked against a measurement on a surface. So a small difference between two sites may be chance."], "molecules": {"MoCp2": {"spin": "triplet", "other_spins_over_it_kJ_mol": {"singlet, as one determinant that mixes spins (⟨S²⟩ is 0.99 in ωB97M-V), so the pure spin's gap can be twice this": {"ωB97M-V": 22.6, "PW6B95-D3(BJ)": 20.4, "PBE0-D3(BJ)": 22.7, "r²SCAN-D4": 25.3}}, "charges_e": ["Mo +0.36"], "dipole_D": 0.05, "symmetry_number": 10}, "Si(OOH)(OSiH3)3": {"spin": "singlet", "reacting_bonds": ["H–O 0.97 Å, order 0.96"], "dipole_D": 1.13, "symmetry_number": 1}, "MoH(OOSi(OSiH3)3)Cp2": {"spin": "singlet", "reacting_bonds": ["Mo–H 1.66 Å, order 0.84", "Mo–O 2.03 Å, order 0.63"], "charges_e": ["Mo +0.48"], "dipole_D": 5.23, "symmetry_number": 1}}, "the_parted_bond_in_the_product": "H–O 2.29 Å, order 0.00", "reaction_enthalpy_at_298_K_kJ_mol": {"ωB97M-V": -148.3, "PW6B95-D3(BJ)": -160.9, "PBE0-D3(BJ)": -147.5, "r²SCAN-D4": -175.9, "range": "28.4 kJ/mol, 18% of their mean size", "signs": "agree"}, "of_which_zero_point_kJ_mol": 7.9, "reaction_entropy_at_298_K_J_mol_K": -237.1, "ωB97M-V_reaction_free_energy_at_1_bar_kJ_mol": {"100 °C": -59.7, "200 °C": -36.0, "300 °C": -12.4, "400 °C": 11.0}, "paths": [{"whole_spin": "singlet", "tries": 224, "path": "The lowest found. A lower one may exist.", "stages": [{"saddle_between": "the reactants' complex and the product, by descents on the potential, whose saddle is like this one", "imaginary_mode_cm-1": "1197i", "enthalpy_over_the_free_reactants_at_298_K_kJ_mol": {"ωB97M-V": 16.5, "PW6B95-D3(BJ)": -2.7, "PBE0-D3(BJ)": 9.1, "r²SCAN-D4": -9.5, "range": "26.0 kJ/mol, 275% of their mean size", "signs": "differ"}, "of_which_zero_point_kJ_mol": -0.9, "entropy_at_298_K_J_mol_K": -234.1, "parting": ["H–O 1.22 Å, order 0.43"], "forming": ["Mo–H 1.81 Å, order 0.44", "Mo–O 2.31 Å, order 0.26"], "charge_on_the_first_reactants_atoms_e": 0.18, "structure_Å": "Mo 0.00 0.00 0.00; C -0.65 1.19 -1.76; H -1.06 0.74 -2.67; C -1.42 1.61 -0.62; H -2.49 1.53 -0.50; C -0.51 2.20 0.31; H -0.78 2.68 1.25; C 0.79 2.13 -0.28; H 1.71 2.44 0.22; C 0.73 1.52 -1.55; H 1.55 1.39 -2.25; C -1.05 -1.63 -1.10; H -1.51 -1.49 -2.07; C -1.69 -1.44 0.17; H -2.72 -1.13 0.33; C -0.75 -1.79 1.18; H -0.93 -1.81 2.26; C 0.45 -2.20 0.52; H 1.37 -2.49 1.02; C 0.29 -2.12 -0.88; H 1.02 -2.40 -1.63; O 1.43 0.45 1.75; H 0.21 0.43 1.74; O 1.80 -0.65 2.62; Si 3.43 -0.77 2.29; O 3.67 -1.19 0.75; Si 4.00 -0.41 -0.66; H 5.46 -0.51 -0.92; H 3.27 -1.06 -1.77; H 3.64 1.03 -0.57; O 4.18 0.61 2.63; Si 3.75 2.16 2.99; H 4.93 2.80 3.63; H 2.60 2.19 3.92; H 3.42 2.91 1.75; O 3.95 -1.97 3.24; Si 4.29 -3.56 3.01; H 5.55 -3.70 2.24; H 4.44 -4.19 4.34; H 3.19 -4.21 2.26"}]}, {"whole_spin": "triplet", "tries": 224, "path": "The lowest found. A lower one may exist.", "stages": [{"imaginary_mode_cm-1": "398i", "enthalpy_over_the_free_reactants_at_298_K_kJ_mol": {"ωB97M-V": 43.3, "PW6B95-D3(BJ)": 34.9, "PBE0-D3(BJ)": 37.6, "r²SCAN-D4": 16.9, "range": "26.4 kJ/mol, 80% of their mean size", "signs": "agree"}, "of_which_zero_point_kJ_mol": -3.8, "entropy_at_298_K_J_mol_K": -216.2, "parting": ["H–O 1.66 Å, order 0.12"], "forming": ["Mo–H 1.70 Å, order 0.67", "Mo–O 3.14 Å, order 0.05"], "charge_on_the_first_reactants_atoms_e": 0.64, "spin_on_them": 1.96, "structure_Å": "Mo 0.00 0.00 0.00; C -0.06 2.25 -0.45; H -0.40 2.63 -1.41; C -0.87 2.02 0.70; H -1.95 2.19 0.77; C -0.03 1.52 1.74; H -0.35 1.24 2.74; C 1.30 1.44 1.23; H 2.18 1.07 1.75; C 1.28 1.90 -0.12; H 2.16 1.99 -0.76; C -1.85 -1.37 -0.21; H -2.86 -1.00 -0.06; C -1.00 -1.93 0.79; H -1.25 -2.05 1.85; C 0.24 -2.28 0.18; H 1.12 -2.70 0.67; C 0.16 -1.95 -1.21; H 0.94 -2.13 -1.94; C -1.13 -1.39 -1.44; H -1.51 -1.03 -2.40; O 2.94 -0.79 -0.77; H 1.42 -0.15 -0.92; O 3.79 0.21 -0.06; Si 4.85 -0.46 -1.13; O 5.22 -2.05 -0.89; Si 4.16 -3.22 -0.46; H 4.94 -4.49 -0.41; H 3.57 -3.02 0.89; H 3.06 -3.43 -1.45; O 4.59 -0.09 -2.71; Si 3.18 -0.12 -3.52; H 2.21 0.91 -3.04; H 2.51 -1.45 -3.49; H 3.49 0.19 -4.94; O 6.28 0.29 -0.79; Si 7.74 -0.30 -0.37; H 8.30 -1.19 -1.42; H 8.66 0.85 -0.19; H 7.68 -1.06 0.91"}], "lowest_complexes_found": [{"what": "the reactants' complex", "enthalpy_over_the_free_reactants_at_298_K_kJ_mol": {"ωB97M-V": -44.5, "PW6B95-D3(BJ)": -45.6, "PBE0-D3(BJ)": -47.8, "r²SCAN-D4": -46.3, "range": "3.3 kJ/mol, 7% of their mean size", "signs": "agree"}, "entropy_at_298_K_J_mol_K": -184.7, "parting": ["H–O 0.99 Å, order 0.89"], "forming": ["Mo–H 2.57 Å, order 0.07", "Mo–O 3.53 Å, order 0.00"], "charge_on_the_first_reactants_atoms_e": 0.09, "spin_on_them": 1.96}]}], "rates": {"whole_spin": "singlet", "°C": [100, 200, 300, 400], "log10_rate_constant_cm3_per_molecule_and_s": {"ωB97M-V": [-20.6, -20.0, -19.6, -19.3], "PW6B95-D3(BJ)": [-18.3, -18.1, -18.0, -17.9], "PBE0-D3(BJ)": [-19.6, -19.2, -18.9, -18.7], "r²SCAN-D4": [-17.3, -17.4, -17.4, -17.4], "range": [3.3, 2.6, 2.2, 1.9]}, "ωB97M-V_log10_chance_per_collision": [-10.9, -10.4, -10.0, -9.7], "ωB97M-V_limited_at_300_°C_by": "a saddle", "ωB97M-V_tunnelling_factor_at_the_highest_saddle": [2.4, 1.7, 1.4, 1.3]}, "doubts": ["Some of these results are doubtful; see the notes after them."], "notes_on_the_results": {"doubts": ["The rate is the singlet path's, which the reactants in their lowest spins can reach only by a change of spin. That crossing wasn't calculated, and can make it far slower.", "The triplet path, which the reactants enter with no crossing, gives a log10 rate constant of -21.4 at 300 °C in ωB97M-V, which is what would remain if they never crossed on the way in."]}, "run_times": ["search over shapes, conformers and spins, with the learned potential OrbMol-v2, 2 runs (19 to 21 atoms): 123 to 271 s each on 4 vCPUs (AMD EPYC).", "ωB97X-D3(BJ) relaxations and vibrations, and single points in four functionals, in PySCF (21 atoms): 5,452 s on 8 vCPUs (AMD EPYC).", "ωB97X-D3(BJ) relaxations and vibrations, and single points in four functionals, in PySCF (19 atoms): 965 s on 16 vCPUs (AMD EPYC).", "search over shapes, conformers and spins, with the learned potential OrbMol-v2 (40 atoms): 718 s on 16 vCPUs (AMD EPYC).", "ωB97X-D3(BJ) relaxations and vibrations, and single points in four functionals, in PySCF (40 atoms): 22,553 s on 32 vCPUs (AMD EPYC).", "search for a reaction's path, with the learned potential OrbMol-v2, 4 runs (40 atoms): 2,566 to 4,489 s each on 16 vCPUs (AMD EPYC).", "ωB97X-D3(BJ) saddle search and vibrations, and single points in four functionals, in PySCF, 2 runs (40 atoms): 13,700 to 27,028 s each on 32 vCPUs (AMD EPYC, Intel Xeon).", "ωB97X-D3(BJ) relaxation of a complex, its vibrations, and single points in four functionals, in PySCF (40 atoms): 45,072 s on 32 vCPUs (AMD EPYC)."]}